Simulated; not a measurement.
{"material": "P6₂22 NbGe₂(10-10) on Pbcn ZnTa₂O₆(010)", "family": "metals on semiconductors and insulators", "design": {"substrate": "ZnTa2O6", "film": "NbGe2", "fit": 1}, "method": "Our DFT code. r²SCAN+rVV10 with PAW at 480 eV and a dipole correction, on two stoichiometric slabs that meet at one interface, in vacuum. A metal's slab is about 12 Å thick, and another's about 18 to 22 Å, or less in the densest crystals. The learned potential PET-MAD, with D3, thins the strained film, relaxes each slab's far face, and searches the placings of a few stored endings. It moves a magnetic metal, and some other magnets, only as a whole, and those thin as a usual metal does. For up to three pairs of endings, DFT then relaxes up to 6 Å on each side of the interface, with the rest of the film rigid, and the same atoms of each slab alone. The values are those of the pair with the highest work of separation less the cost of its two cuts, which is the potential's less what the bare slabs gain in DFT. Band edges are the unstrained bulk crystals' in HSE06, plus spin–orbit shifts from r²SCAN in VASP where an element is as heavy as Cu (in a magnet, only with Se, Br, Te or I). They are lined up by the atoms' potentials in each slab's middle, and followed to the interface along any field there. Where a metal's carriers enter r²SCAN's own bands, they are read just behind the relaxed atoms. The crystals were relaxed once beforehand in VASP's r²SCAN+rVV10, and PET-MAD ranked their faces.", "check_against_measurements": {"summary": "The barriers were compared with published measurements on 249 pairs, whatever face was measured and with a pair's two barriers related by its measured gap, and were 0.45 eV off for electrons and 0.53 for holes (root mean square), with the largest misses on wide gaps. Their differences between two substrates under one metal beat predicting none, though for electrons only narrowly without the gaps of over 5 eV, but those between two metals on one substrate didn't: they were 0.44 eV off against 0.38, though 70% of those measured at 0.2 eV or more had the right sign. The works were compared with those of 62 pairs, mostly from liquid drops on ceramics or glass and then raised by 28% (the median by which the solid metals' calculated surface energies exceed their liquids' measured surface tensions), and were 0.76 J/m² too high on average, most of all on nitrides, SiC and diamond, and their differences were worse than predicting none (1.04 against 0.54 J/m²). The dipole is unchecked. Where two metals' barriers were calculated to differ by 0.65 eV or more, the measured difference was typically a third of that, so a ranking of metals is the calculation's, and may not hold in real contacts. The 25 electron barriers that were calculated at 0.6 eV or less, with 1.5 eV or more for holes, were 0.5 eV too low on average. About a fifth of the library was added after this comparison: most of its magnets, ordered alloys and semimetals, every crystal of over 24 atoms, and those with Pr, Nd or a noble gas. Eleven electron barriers with those metals, seven of them Cr's, were then 0.77 eV off, or 0.43 without Cr on BN, which was 2.2 eV too low. Three more were stopped unfinished.", "properties": {"electron barrier": {"bar": "missed, with an error in a change of substrate of 0.63 eV, against a bar of 0.40 and 1.31 for predicting no change", "least_change_taken_as_resolved": "0.65 eV"}, "hole barrier": {"bar": "missed, with an error in a change of substrate of 0.80 eV, against a bar of 0.40 and 1.71 for predicting no change", "least_change_taken_as_resolved": "0.8 eV"}}, "failed": {"a barrier's change between two metals on one substrate": "an error of 0.44 eV, against a bar of 0.40 and 0.38 for predicting no change", "work of separation": "an error in a change of 1.04 J/m², against a bar of 0.45 and 0.54 for predicting no change"}}, "known_limit": "Against measurements of liquid metals on crystals with a gap, this method's works of separation did worse than predicting no change. They are those of ideal, clean faces, and can be many times the measured ones, above all on diamond, SiC and nitrides.", "no_result": "The band edges of bulk ZnTa₂O₆ couldn't be calculated, so no DFT was run on the interface. The electrons did not reach self-consistency.", "run_times": ["r²SCAN+rVV10 potentials and edges of a bulk crystal in our DFT code (36 atoms): 16 s on 16 vCPUs (Intel Xeon).", "HSE06 band edges of a bulk crystal in our DFT code (36 atoms): 21 s on 60 vCPUs (AMD EPYC).", "a step, with no result: 999 s on 16 vCPUs (AMD EPYC).", "structure search with the learned potential PET-MAD and D3 (216 atoms): 483 s on 16 vCPUs (Intel Xeon)."]}